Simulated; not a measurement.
{"series": "Pairs of an interstitial H with a defect on a site of B in zinc-blende BN, at the charge +1", "what_changes": "the partner", "about": "These values are gathered from the members' own records, and the series may have further members that aren't given here. A pair of members is compared in the methods that have both. The methods disagree on it if two put it in opposite orders, each by more than any stated margin, and it's otherwise too close to tell if one is within that margin. Signs are counted likewise. A percentage is null where the mean size is within the margin. Agreement between methods doesn't show that they're right.", "quantities": [{"quantity": "the relaxation volume with the Fermi level tied to the conduction band's edge, in Å³", "methods_and_checks": ["Plane-wave PAW DFT, from supercells' stresses, with each method on its own lattice. Against measurements, and as a share of their mean size, HSE06 missed the volumes of 12 dopants in Si, Ge, GaAs and diamond by 20% on average, the pressure shifts of 16 levels in Si, Ge, GaAs and InP by 19%, and the traceless dipoles of 6 defects in Si and diamond by 26%, with every clear sign right. Most of those levels' shifts are largely the band's own. No other host was checked, and so no oxide or nitride."], "members": [{"member": "C on a site of B", "HSE06": 4.7, "DD-r²SCAN": 4.7, "r²SCAN": 4.9}, {"member": "Mg on a site of B", "HSE06": 12.7, "DD-r²SCAN": 12.8, "r²SCAN": 13.0}], "agreement": {"margin": 0.7, "all methods": {"on_each_member's_sign": {"agree": 2, "disagree": 0}, "on_each_pair's_order": {"agree": 1, "disagree": 0}}, "DD-r²SCAN against HSE06": {"on_each_member's_sign": {"agree": 2, "disagree": 0}, "on_each_pair's_order": {"agree": 1, "disagree": 0}, "mean_difference": 0.05, "mean_absolute_difference_as_percent_of_the_mean_size": 0.6, "mean_absolute_difference_in_changes_between_members_as_percent_of_their_mean_size": 1.3}, "r²SCAN against HSE06": {"on_each_member's_sign": {"agree": 2, "disagree": 0}, "on_each_pair's_order": {"agree": 1, "disagree": 0}, "mean_difference": 0.25, "mean_absolute_difference_as_percent_of_the_mean_size": 2.9, "mean_absolute_difference_in_changes_between_members_as_percent_of_their_mean_size": 1.3}}}]}